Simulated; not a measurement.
{"formula": "Hf2RhAu", "space_group": "C2/m", "property": "Bader charges", "method": {"name": "r²SCAN, with Bader's analysis of the density", "program": "our DFT code", "known_error": "In our tests on over 100 crystals, our DFT code's and VASP's mean charges of an element differed by 0.01 e in the median, and by about 0.3 e at most, in perchlorates, where our DFT code's match a calculation with all the electrons."}, "notes": ["Sites are numbered by element in the order of the structure's list, and are given only where an element's atoms differ by 0.05 e or more.", "A Bader charge is not an oxidation state: in a salt it's usually smaller, and in an alloy it also counts how the atoms share the space.", "Our own script averages the atoms' charges, and gives any maximum of the density on a bond between two like atoms of a non-metal or metalloid to those atoms.", "Electrons between the atoms, as in an electride, count as an atom's unless the density has a maximum there.", "The values leave out spin–orbit coupling."], "structure": {"cell": {"a": 13.512, "b": 3.315, "c": 8.732, "beta": 129.78}, "sites": [["Hf", "4i", 0.1356, 0, 0.2469], ["Hf", "4i", 0.1489, 0, 0.7859], ["Rh", "4i", 0.4086, 0, 0.0355], ["Au", "4i", 0.4082, 0, 0.5334]], "relaxed_in": "r²SCAN", "starting_structure": "a guess, made by putting other elements into another crystal's structure, and relaxing or resizing it with learned potentials"}, "values": {"mean_charges_e": {"Hf": 1.71, "Rh": -1.81, "Au": -1.6}, "charges_of_unlike_sites_e": {"Hf1": 1.73, "Hf2": 1.68}, "mean_basin_volumes_Å3": {"Hf": 13.9, "Rh": 22.3, "Au": 25.0}}, "ground_state": {"method": "r²SCAN", "program": "our DFT code", "energy_above_hull_meV_per_atom": 0, "magnetic_order": "none"}, "run_times": {"this_property": ["Our DFT code, r²SCAN single point with Bader charges (8 atoms, 648 k-points): 20 s on 16 vCPUs (AMD EPYC)."]}}